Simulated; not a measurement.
{"formula": "Fr2KLaI6", "space_group": "Fm-3m", "property": "effective masses", "method": {"name": "r²SCAN+rVV10 without spin–orbit coupling or phonons, as the bare bands' conductivity masses, averaged over each edge's carriers at 300 K", "program": "The DFT code and BoltzTraP2 26.3.1", "known_error": "We have no test on bands as narrow as its electrons', whose masses depend strongly on the functional, and whose real carriers often hop as small polarons, while in our tests the holes' masses of nine semiconductors were 13% off HSE06's."}, "notes": ["The distance to the next band is the least at one k-point, among the states within 0.1 eV of the edge.", "A density-of-states mass gives the effective density of states at 300 K, and can lie under the conductivity mass where a band isn't parabolic.", "Spin–orbit coupling on its heavy atoms can change the masses markedly.", "Spin–orbit coupling splits a degenerate valence top, and in our tests on nine cubic crystals made the holes' density-of-states mass 1.8 times lighter.", "Values are capped at 50 mₑ. A heavier mass is only rough, and the interpolation's noise can make it far too light.", "The remaining notes are on the crystal's structure and ground state.", "Nearly all the compounds of Fr from which the hull is built are copies of like elements' compounds, so a missing competing phase is likelier than usual.", "The gap of a halide in r²SCAN+rVV10 is typically 25 to 35% too narrow, by our tests.", "With spin–orbit coupling a gap in r²SCAN+rVV10 is usually too narrow, so it needn't be nearer the real one than the gap without."], "values": {"electron_mass_mₑ": "over 50", "electron_density_of_states_mass_mₑ": 23, "effective_density_of_conduction_states_at_300_K_per_cm3": 2.7e+21, "conduction_bottom_at": "Γ", "distance_to_the_next_conduction_band_eV": 0.04, "hole_mass_mₑ": 1.7, "hole_density_of_states_mass_mₑ": 6.5, "effective_density_of_valence_states_at_300_K_per_cm3": 4.2e+20, "valence_top_at": "Γ", "distance_to_the_next_valence_band_eV": 0.0}, "structure": {"cell": {"a": 12.792}, "sites": [["Fr", "8c", 0.25, 0.25, 0.25], ["K", "4a", 0, 0, 0], ["La", "4b", 0.5, 0.5, 0.5], ["I", "24e", 0.2558, 0, 0]], "relaxed_in": "r²SCAN+rVV10", "starting_structure": "a guess, made by putting other elements into another crystal's structure, with its cell estimated from like compounds, by learned potentials and a fit to DFT's volumes"}, "ground_state": {"method": "r²SCAN+rVV10", "program": "dft", "energy_above_hull_meV_per_atom": 53, "magnetic_order": "none"}, "notes_on_the_results": {"notes": ["Electrons, whose edge lies at Γ: 140 mₑ in all directions. Their density-of-states mass, with all bands and valleys, is 22.8 mₑ. At the edge's own wavevector, the next band lies 0.08 eV higher. Among the states within 0.1 eV of the edge, that vertical distance falls to about 0.04 eV.", "Three bands meet at the valence top, to within 5 meV."]}, "run_times": {"this_property": ["r²SCAN+rVV10 single point with band energies, 3 runs (10 atoms, 16 k-points): from 55 s (bands at 1 k-point) to 85 s (bands at 25 k-points) on 4 vCPUs (Intel Xeon), summing to 3.5 min.", "r²SCAN+rVV10 single point with band energies, 4 runs (10 atoms, 16 k-points): from 12 s (bands at 65 k-points) to 83 s (bands at 320 k-points) on 16 vCPUs, summing to 2.5 min.", "BoltzTraP2, band interpolation and Boltzmann transport (10 atoms, 17 bands, 209 irreducible k-points): 11 s on 4 vCPUs (Intel Xeon).", "Together these used 54 vCPU-minutes."]}}